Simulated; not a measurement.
{"title": "Diffusion of I through CuAl₂, as an interstitial", "series": ["I in intermetallic compounds, between the sites", "Light impurities in CuAl₂, between the sites"], "method": "Plane-wave PAW DFT in VASP 6.6.1, in a neutral periodic cell of the ideal crystal, of fixed size, with no spin–orbit coupling. The supercells have no spin, though PBEsol tested the guest's main structures for a moment. The learned potentials PET-MAD-S 1.6 and PET-OMat-S 1.0 proposed structures and shaped the optimiser's steps, and give none of the values. r²SCAN relaxed them with quicker settings: a coarse 2×2×2 k-mesh, a smearing of 0.2 eV, a cutoff of 400 eV, and softer PAW datasets, some with fewer semicore shells. Those also gave the guest's force constants, by central differences with the host held still. Its final energies are single points at 500 eV, with the recommended or harder datasets, on a 5×5×5 mesh in the coarse mesh's density (Harris's energy), extrapolated from a smearing of 0.1 eV to none. For those each structure was given any symmetry that it had within 0.1 Å, and stretched to those datasets' lattice, which was relaxed at 800 eV. r²SCAN+rVV10, PBEsol and RPBE gave single points at those structures on the coarse mesh, stretched to each one's own lattice (for r²SCAN+rVV10 only to first order, by the pressure), and take r²SCAN's correction for the mesh and its force constants. Each relaxed its own gases and elements.", "search": "Between them the potentials found 24 forms and tried 133 paths. r²SCAN's runs on those that could matter numbered 60 for single points, 2 for relaxations and 3 for searches for saddles. Each new saddle that converged was followed down to its ends. Twenty random cases were searched again, harder and from another seed but with the same potentials. They gave no path that was over 0.02 eV (1%) lower. The guest may push out a host atom that stays near, but the crystal has no other defect. In a real film, grain boundaries are often much faster than the lattice.", "definitions": "A migration barrier is the highest saddle of the lowest path found on which the guest can travel without end in those directions, over its lowest form. Directions are on the conventional cell's three axes. The diffusivity is a lone interstitial's, from harmonic transition-state theory for each hop found, summed over the crystal's network of them. It counts only the guest's own vibrations, and leaves out the host's, tunnelling, recrossing, expansion, melting and changes of phase. The theory fails where a barrier is under a few kT, and an error of 0.1 eV is 0.75 decades at 400 °C. The activation energy and D₀ are those of the tangent to ln D against 1/kT. The permeability is the interstitials' steady flux times a film's thickness, with 1 bar of each named gas on one side and no guest on the other. It assumes a dilute solution, surfaces in equilibrium with the gases, and that no compound of the guest forms, so under a reactive gas it's only a coefficient, to be scaled down to the guest's real activity. A relaxation volume is the defect's swelling of the crystal at a fixed shape: the rise in the cell's pressure times its volume, over the bulk modulus for an even scaling of the perfect crystal. A free crystal's can differ much where the crystal is anisotropic or its atoms shift under pressure, and a small one even in sign. The strain energy is roughly what the even swelling would release, and hasn't been taken off.", "known_errors": "We found no sound measurement for this sort of guest and host, so these values are unchecked. In tests, a still finer mesh moved barriers by up to 0.04 eV (3%) in eight cases, harder datasets at 600 eV by up to 0.01 eV (1%) in six, and a self-consistent density by as much in five. The fine mesh's own correction can be 0.2 eV (about 10%), so the path that the coarse one chose may not be quite the lowest. The cell's size wasn't tested. Relaxation volumes come from the coarse mesh, and were up to 12% off for five interstitials, and probably about 20% for copper's vacancy, though one doubtful test gave 50%. A hop that seemed to lie well under the highest had only one single point, which can miss its top.", "doubts": ["Some of these results are doubtful; see the notes after them."], "host": {"name": "CuAl₂", "structure": "the θ phase", "space_group": "I4/mcm (140)", "r²SCAN lattice constants, Å": [5.994, 5.994, 4.793], "r²SCAN bulk modulus, under a uniform stretch with no relaxation, GPa": 113, "supercell": "96 sites, about 12 Å or more from their images", "formation energy, eV per atom": {"r²SCAN": -0.16, "r²SCAN+rVV10": -0.15, "PBEsol": -0.17, "RPBE": -0.15}, "r²SCAN mean Bader charges, e": {"Cu": -2.06, "Al": 1.03}}, "traps": "In r²SCAN, the Al vacancy binds this guest by 3.15 eV. In r²SCAN, the Cu vacancy binds this guest by 2.14 eV. That vacancy isn't a plain one: with the guest a host atom takes another element's site. With vacancies in equilibrium, r²SCAN has at most about 10^-13 of the guests as interstitials at 400 °C. So a measured diffusivity would be that much lower, unless the guest moves faster with vacancies, which wasn't calculated. Such traps lower the effective diffusivity, but not the steady permeation by interstitials.", "values": {"migration barrier along [0 0 1], eV": {"note": "In PBEsol this barrier is an estimate, as the highest hop there has no final energy. That hop keeps its height, with the quicker settings, relative to the nearest saddle in energy that has one.", "static": {"r²SCAN": 0.66, "r²SCAN+rVV10": 0.68, "PBEsol": 0.73, "RPBE": 0.65}, "with zero-point energies": {"r²SCAN": 0.64, "r²SCAN+rVV10": 0.66, "PBEsol": 0.72, "RPBE": 0.64}}, "migration barrier in all three dimensions, eV": {"static": {"r²SCAN": 1.5, "r²SCAN+rVV10": 1.55, "PBEsol": 1.42, "RPBE": 1.21}, "with zero-point energies": {"r²SCAN": 1.49, "r²SCAN+rVV10": 1.53, "PBEsol": 1.42, "RPBE": 1.2}}, "agreement": "r²SCAN, r²SCAN+rVV10, PBEsol and RPBE put the lowest static barrier from 0.65 to 0.73 eV, a spread of 12% of r²SCAN's value.", "diffusivity in the fastest direction": {"direction, in r²SCAN at 400 °C": "along [0 0 1]", "log₁₀ D, with D in m²/s": {"100 °C": {"r²SCAN": -15.8, "r²SCAN+rVV10": -16.3, "PBEsol": -16.8, "RPBE": -15.9}, "400 °C": {"r²SCAN": -12.1, "r²SCAN+rVV10": -12.3, "PBEsol": -12.3, "RPBE": -11.8}, "800 °C": {"r²SCAN": -10.3, "r²SCAN+rVV10": -10.4, "PBEsol": -10.3, "RPBE": -10.0}}, "activation energy at 400 °C, eV": {"r²SCAN": 0.62, "r²SCAN+rVV10": 0.66, "PBEsol": 0.73, "RPBE": 0.67}, "log₁₀ D₀ at 400 °C, with D₀ in m²/s": {"r²SCAN": -7.4, "r²SCAN+rVV10": -7.3, "PBEsol": -6.8, "RPBE": -6.8}}, "diffusivity in the slowest direction": {"direction, in r²SCAN at 400 °C": "within the (0 0 1) plane", "log₁₀ D, with D in m²/s": {"100 °C": {"r²SCAN": -26.6, "r²SCAN+rVV10": -27.4, "PBEsol": -25.9, "RPBE": -23.0}, "400 °C": {"r²SCAN": -17.7, "r²SCAN+rVV10": -18.2, "PBEsol": -17.4, "RPBE": -15.8}, "800 °C": {"r²SCAN": -13.6, "r²SCAN+rVV10": -13.9, "PBEsol": -13.4, "RPBE": -12.4}}, "activation energy at 400 °C, eV": {"r²SCAN": 1.47, "r²SCAN+rVV10": 1.53, "PBEsol": 1.42, "RPBE": 1.2}, "log₁₀ D₀ at 400 °C, with D₀ in m²/s": {"r²SCAN": -6.8, "r²SCAN+rVV10": -6.8, "PBEsol": -6.7, "RPBE": -6.7}}, "log₁₀ of the permeability in the fastest direction, in atoms m⁻¹ s⁻¹": {"under I₂": {"100 °C": {"r²SCAN": -54.0, "r²SCAN+rVV10": -52.1, "PBEsol": -45.5, "RPBE": -45.5}, "400 °C": {"r²SCAN": -22.3, "r²SCAN+rVV10": -21.2, "PBEsol": -17.3, "RPBE": -17.3}, "800 °C": {"r²SCAN": -7.4, "r²SCAN+rVV10": -6.8, "PBEsol": -4.2, "RPBE": -4.2}}, "under HI and H₂": {"100 °C": {"r²SCAN": -55.7, "r²SCAN+rVV10": -53.6, "PBEsol": -47.3, "RPBE": -46.7}, "400 °C": {"r²SCAN": -23.4, "r²SCAN+rVV10": -22.3, "PBEsol": -18.5, "RPBE": -18.2}, "800 °C": {"r²SCAN": -8.3, "r²SCAN+rVV10": -7.6, "PBEsol": -5.1, "RPBE": -4.9}}}}, "the lowest form, in r²SCAN": {"form": "The guest lies 1.81 Å from the nearest site, which is one of Al. Sites with no atom of their own within 0.7 Å: Al (1.8 Å from the guest), Al (1.8 Å from the guest), Al (1.8 Å from the guest), Al (1.8 Å from the guest). An atom of Al (2.6 Å from the guest) lies off the sites, or shares one. An atom of Al (2.6 Å from the guest) lies off the sites, or shares one. An atom of Al (2.6 Å from the guest) lies off the sites, or shares one. An atom of Al (2.6 Å from the guest) lies off the sites, or shares one.", "guest's nearest atoms' distances, Å": {"Al": [2.56, 2.56, 2.56, 2.56, 3.32, 3.32, 3.32, 3.32], "Cu": [3.13, 3.13, 3.13, 3.13]}, "guest's Bader charge, e": -1.18, "guest's Bader volume, Å³": 28.1, "quanta of the guest's vibrations, meV": [17, 19, 19], "relaxation volume, Å³": 45.2, "strain energy of the fixed cell, eV": 0.52, "atoms around the guest (x y z from it, Å)": "Al 1.54 -1.54 1.35; Al -1.54 1.54 1.35; Al -1.54 -1.54 -1.35; Al 1.54 1.54 -1.35; Cu 3.13 0.00 0.00; Cu -3.13 0.00 0.00; Cu 0.00 3.13 0.00; Cu 0.00 -3.13 0.00; Al 2.16 2.16 1.32; Al -2.16 -2.16 1.32; Al 2.16 -2.16 -1.32; Al -2.16 2.16 -1.32"}, "the highest saddle for travel along [0 0 1], in r²SCAN": {"on a hop in which": "an atom of Al moves 3.22 Å and the guest moves 1.63 Å", "form": "The guest lies 1.03 Å from the nearest site, which is one of Al. Sites with no atom of their own within 0.7 Å: Al (1.0 Å from the guest), Al (3.9 Å from the guest). An atom of Al (2.9 Å from the guest) lies off the sites, or shares one. An atom of Al (4.7 Å from the guest) lies off the sites, or shares one.", "guest's nearest atoms' distances, Å": {"Al": [2.68, 2.68, 2.8, 2.85, 2.95, 3.32, 3.32], "Cu": [2.71, 2.71, 3.33, 3.33]}, "guest's Bader charge, e": -0.97, "guest's Bader volume, Å³": 28.1, "quanta of the guest's vibrations, meV": [13, 16, 16], "relaxation volume, Å³": 48.8, "strain energy of the fixed cell, eV": 0.61, "atoms around the guest (x y z from it, Å)": "Al 0.83 -1.91 1.69; Al -1.91 0.83 1.69; Cu 2.63 -0.57 0.37; Cu -0.57 2.63 0.37; Al -1.88 -1.88 -0.89; Al 0.51 0.51 -2.76; Al 1.68 1.68 1.75; Al 1.63 -2.77 -0.84; Al -2.77 1.63 -0.84; Cu 2.57 -0.60 -2.02; Cu -0.60 2.57 -2.02"}, "the highest saddle for travel in all three dimensions, in r²SCAN": {"on a hop in which": "an atom of Al moves 1.93 Å, the guest moves 1.78 Å, an atom of Al moves 1.65 Å and an atom of Al moves 1.03 Å", "form": "The guest lies 0.8 Å from the nearest site, which is one of Al. Sites with no atom of their own within 0.7 Å: Al (0.8 Å from the guest), Al (3.6 Å from the guest), Al (6.0 Å from the guest). An atom of Al (2.9 Å from the guest) lies off the sites, or shares one. An atom of Al (4.5 Å from the guest) lies off the sites, or shares one. An atom of Al (6.5 Å from the guest) lies off the sites, or shares one.", "guest's nearest atoms' distances, Å": {"Cu": [2.63, 2.63, 2.79, 2.79], "Al": [2.86, 2.87, 2.87, 2.9, 2.9]}, "guest's Bader charge, e": -0.8, "guest's Bader volume, Å³": 27.4, "quanta of the guest's vibrations across the path, meV": [13, 17], "relaxation volume, Å³": 54.6, "strain energy of the fixed cell, eV": 0.76, "atoms around the guest (x y z from it, Å)": "Cu -1.59 -1.69 -1.24; Cu -1.59 -1.69 1.24; Cu 1.79 1.74 -1.24; Cu 1.79 1.74 1.24; Al -2.86 0.12 0.00; Al -0.60 0.67 2.72; Al -0.60 0.67 -2.72; Al 2.89 -0.21 0.00; Al -0.17 2.90 0.00"}, "path": {"about": "These hops can be repeated without end, with any steps between forms that differ by under 0.35 Å, which are taken to have no barrier and aren't listed. Energies here are r²SCAN's with the quicker settings, which can be 0.1 eV or more off, over form A, which is the lowest. A form with no energy wasn't fully relaxed in DFT, and its shape may be a learned potential's.", "forms": {"A": {"energy, eV": 0.0, "form": "The guest lies 1.81 Å from the nearest site, which is one of Al. Sites with no atom of their own within 0.7 Å: Al (1.8 Å from the guest), Al (1.8 Å from the guest), Al (1.8 Å from the guest), Al (1.8 Å from the guest). An atom of Al (2.6 Å from the guest) lies off the sites, or shares one. An atom of Al (2.6 Å from the guest) lies off the sites, or shares one. An atom of Al (2.6 Å from the guest) lies off the sites, or shares one. An atom of Al (2.6 Å from the guest) lies off the sites, or shares one.", "guest's nearest atoms' distances, Å": {"Al": [2.56, 2.56, 2.56, 2.56, 3.32, 3.32, 3.32, 3.32], "Cu": [3.13, 3.13, 3.13, 3.13]}}, "B": {"energy, eV": -0.01, "form": "The guest is on a site of Al, 0.18 Å from its centre. Sites with no atom of their own within 0.7 Å: Al (2.9 Å from the guest), Al (2.9 Å from the guest). An atom of Al (3.2 Å from the guest) lies off the sites, or shares one. An atom of Al (3.3 Å from the guest) lies off the sites, or shares one. An atom of Al (3.3 Å from the guest) lies off the sites, or shares one.", "guest's nearest atoms' distances, Å": {"Cu": [2.71, 2.71, 2.73, 2.73], "Al": [2.98, 3.05, 3.14, 3.2, 3.2, 3.24, 3.33, 3.33, 3.34, 3.34, 3.41, 3.41]}}, "C": {"energy, eV": null, "form": "The guest is on a site of Al, 0.25 Å from its centre. Sites with no atom of their own within 0.7 Å: Al (3.0 Å from the guest), Al (3.0 Å from the guest). An atom of Al (3.0 Å from the guest) lies off the sites, or shares one. An atom of Al (3.4 Å from the guest) lies off the sites, or shares one. An atom of Al (3.4 Å from the guest) lies off the sites, or shares one.", "guest's nearest atoms' distances, Å": {"Cu": [2.72, 2.73, 2.76, 2.76], "Al": [2.84, 2.98, 3.11, 3.11, 3.19, 3.29, 3.29, 3.36, 3.43, 3.45, 3.45, 3.45]}}, "D": {"energy, eV": null, "form": "The guest is on a site of Al, 0.23 Å from its centre. Site with no atom of its own within 0.7 Å: Al (2.9 Å from the guest). An atom of Al (3.1 Å from the guest) lies off the sites, or shares one. An atom of Al (3.7 Å from the guest) lies off the sites, or shares one.", "guest's nearest atoms' distances, Å": {"Cu": [2.68, 2.71, 2.73, 2.73], "Al": [2.85, 3.08, 3.11, 3.19, 3.2, 3.21, 3.21, 3.29, 3.29, 3.43, 3.44]}}}, "hops": [{"from": "B", "to": "C", "top, eV": null, "note": "No saddle was shown to join these forms. The path is a learned potential's or a straight one, which DFT checked only by single points."}, {"from": "C", "to": "A", "in which": "an atom of Al moves 3.22 Å and the guest moves 1.63 Å", "top, eV": 0.6}, {"from": "A", "to": "C", "in which": "an atom of Al moves 3.22 Å and the guest moves 1.63 Å", "top, eV": 0.6}, {"from": "C", "to": "D", "top, eV": null, "note": "No saddle was shown to join these forms. The path is a learned potential's or a straight one, which DFT checked only by single points."}, {"from": "D", "to": "D", "in which": "an atom of Al moves 1.8 Å and an atom of Al moves 1.8 Å", "top, eV": 0.64}, {"from": "D", "to": "C", "top, eV": null, "note": "No saddle was shown to join these forms. The path is a learned potential's or a straight one, which DFT checked only by single points."}, {"from": "C", "to": "B", "top, eV": null, "note": "No saddle was shown to join these forms. The path is a learned potential's or a straight one, which DFT checked only by single points."}]}, "notes_on_the_results": {"doubts": ["The fixed cell holds 0.52 eV of strain with the lowest interstitial, and in a larger one its energy would probably be lower by half of that or more.", "The fixed cell holds 0.61 eV of strain with the highest saddle, and in a larger one its energy would probably be lower by half of that or more.", "The fixed cell holds 0.76 eV of strain with the highest saddle of a further direction, and in a larger one its energy would probably be lower by half of that or more.", "At a limiting saddle it's mostly the host's atoms that move, so its prefactor assumes a quantum of 20 meV for them."]}, "run_times": ["a perfect crystal, relaxed in r²SCAN in VASP, 4 runs (1 to 6 atoms): 50 to 1,471 s each on 32 vCPUs (AMD EPYC, Intel Xeon).", "a perfect crystal, relaxed in PBEsol in VASP, 3 runs (1 to 6 atoms): 27 to 657 s each on 32 vCPUs (AMD EPYC).", "a perfect crystal, relaxed in RPBE in VASP, 3 runs (1 to 6 atoms): 27 to 984 s each on 32 vCPUs (AMD EPYC, Intel Xeon).", "a perfect crystal, relaxed in r²SCAN+rVV10 in VASP, 3 runs (1 to 6 atoms): 52 to 1,586 s each on 32 vCPUs (AMD EPYC, Intel Xeon).", "a reference gas, relaxed in r²SCAN in VASP, with its vibrations, 3 runs (2 atoms): 191 to 381 s each on 16 vCPUs (AMD EPYC, Intel Xeon).", "a reference gas, relaxed in PBEsol in VASP, with its vibrations, 3 runs (2 atoms): 65 to 195 s each on 16 vCPUs (AMD EPYC).", "a reference gas, relaxed in RPBE in VASP, with its vibrations, 3 runs (2 atoms): 65 to 102 s each on 16 vCPUs (AMD EPYC).", "a reference gas, relaxed in r²SCAN+rVV10 in VASP, with its vibrations, 3 runs (2 atoms): 435 to 550 s each on 16 vCPUs (AMD EPYC, Intel Xeon).", "single points in r²SCAN and r²SCAN+rVV10 in VASP, with Bader charges by critic2, and r²SCAN's levels on the fine mesh, 6 runs (96 to 97 atoms): 1,627 to 4,384 s each on 32 vCPUs (AMD EPYC, Intel Xeon).", "a PBEsol single point in VASP, on the coarse mesh, 6 runs (96 to 97 atoms): 329 to 592 s each on 16 vCPUs (AMD EPYC).", "a RPBE single point in VASP, on the coarse mesh, 6 runs (96 to 97 atoms): 504 to 1,447 s each on 16 vCPUs (AMD EPYC, Intel Xeon).", "a search for forms and paths with the learned potential PET-MAD-S 1.6, which only proposes structures (97 atoms): 1,197 s on 8 vCPUs (AMD EPYC).", "a search for forms and paths with the learned potential PET-OMat-S 1.0, which only proposes structures (97 atoms): 627 s on 8 vCPUs (AMD EPYC).", "the choice of the next runs, with any further paths from the learned potential PET-MAD-S 1.6, 7 runs: 3 to 523 s each on 4 vCPUs (AMD EPYC, Intel Xeon).", "a r²SCAN single point in VASP, to screen a proposed structure, 60 runs (97 atoms): 266 to 2,178 s each on 16 vCPUs (AMD EPYC, Intel Xeon).", "a r²SCAN relaxation in VASP, with the guest's force constants, 2 runs (97 atoms): 1,089 to 1,284 s each on 32 vCPUs (AMD EPYC).", "a r²SCAN search for a saddle in VASP, with the guest's force constants and a descent to its ends, 3 runs (97 atoms): 4,118 to 4,705 s each on 32 vCPUs (AMD EPYC, Intel Xeon).", "PBEsol single points in VASP, with and without spin, 2 runs (97 atoms): 855 to 1,002 s each on 16 vCPUs (AMD EPYC)."]}